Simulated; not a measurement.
{"formula": "Fr4Pa3Si4O17", "space_group": "C2/m", "property": "orbital make-up of the electronic states", "method": {"name": "r²SCAN, with Löwdin's projections of the states", "program": "our DFT code", "known_error": "In our tests on 61 crystals, our DFT code and VASP agreed within 0.05 eV on a centre and 1 point on a share nine times in ten, but another choice of orbitals often changes a share by 10 to 60% of itself, and typically moves a centre by 0.1 eV, or by 0.3 for an early metal's d and 0.7 for a metal's p."}, "notes": ["Our DFT code projects the states on free atoms' orbitals, made orthogonal by Löwdin's method, and our own script averages over energy, so counts and shares are approximate.", "A shell's centre is the mean energy of the middle 80% of its filled states, over all its element's atoms, and its marks are the means around their 10% and 90% points. Its count includes its share of the bonds, so a formally empty shell has one too.", "What a shell has below the lowest energy that is counted, as in the 2s bands of N, O and F, is left out, so its count can be short.", "Energies are from the Fermi level, and states are counted down to −12 eV. A shell may have gaps between its marks, so its centre is a mean and needn't be a level. Weight in a distant band can pull a mark far out, and the centre too.", "In reality the 5f states of Pa are much changed by spin–orbit coupling and by correlation, which are left out, so their figures are only a rough guide.", "Densities of states are of both spins, and are converged to about 5%, except beside narrow peaks and in dips. Those at the Fermi level are averaged over about 0.1 eV, so beside a steep edge they take in its tail.", "The empty d shell of Fr isn't projected on, though those of Ca, Sr and Ba are. So the other atoms' figures take in part of that weight, and can read up to about a fifth higher than they would beside one of those three.", "Most metals' empty p shells aren't projected on, so their neighbours' counts and shares take in part of that weight.", "The d shell of Pa is wide enough to take in part of the neighbours' states, so its weight in the filled states and at the Fermi level can be too high.", "The remaining notes are on the crystal's structure and ground state.", "Nearly all the compounds of Fr from which the hull is built are copies of like elements' compounds, so a missing competing phase is likelier than usual.", "Few compounds of Pa have been made, so a missing competing phase is likelier than usual.", "A partly filled 5f shell has several states in r²SCAN, and a calculation can end in one that is up to 0.1 eV per atom above the lowest, with another gap and another ranking of the magnetic orders.", "r²SCAN can give a metal moments that are too large, or that the real one lacks, and can choose the wrong order."], "caution": "The crystal's structure or ground state is in some doubt; see the notes after the results.", "values": {"filled_shells": {"Pa 6d": {"electrons_per_atom": 1.6, "centre_eV": -6.43, "lower_mark_eV": -8.8, "upper_mark_eV": -4.9}, "Pa 5f": {"electrons_per_atom": 1.6, "centre_eV": -4.24, "lower_mark_eV": -6.7, "upper_mark_eV": 0.0}, "Si 3p": {"electrons_per_atom": 0.9, "centre_eV": -7.51, "lower_mark_eV": -9.8, "upper_mark_eV": -5.4}, "O 2p": {"electrons_per_atom": 4.9, "centre_eV": -5.64, "lower_mark_eV": -8.4, "upper_mark_eV": -4.1}}, "states_at_the_fermi_level_per_eV_per_atom": 0.38, "mean_states_per_eV_per_atom_in_ranges_from_the_fermi_level": {"−1.5 to 0 eV": 0.024, "−0.3 to 0 eV": 0.12, "0 to 0.3 eV": 0.27, "0 to 1.5 eV": 0.66}, "shares_at_the_fermi_level_percent": {"Pa 5f": 99}, "states_at_the_fermi_level_per_eV_per_atom_of_its_element": {"Pa 6d": 0.004, "Pa 5f": 3.54, "Si 3p": 0.001, "O 2p": 0.001}}, "structure": {"cell": {"a": 11.748, "b": 7.619, "c": 12.058, "beta": 107.29}, "sites": [["Fr", "4i", 0.3198, 0, 0.482], ["Fr", "4i", 0.3513, 0, 0.0797], ["Pa", "2a", 0, 0, 0], ["Pa", "4i", 0.051, 0, 0.6872], ["Si", "8j", 0.1594, 0.2949, 0.2326], ["O", "2c", 0, 0, 0.5], ["O", "4i", 0.0931, 0, 0.877], ["O", "4i", 0.386, 0, 0.7857], ["O", "8j", 0.0899, 0.2021, 0.3155], ["O", "8j", 0.1222, 0.204, 0.1049], ["O", "8j", 0.1972, 0.2031, 0.7055]], "relaxed_in": "r²SCAN", "starting_structure": "a guess, made by putting other elements into another crystal's structure, with its cell estimated from like compounds, by learned potentials and a fit to DFT's volumes"}, "ground_state": {"method": "r²SCAN", "program": "our DFT code", "energy_above_hull_meV_per_atom": 0, "magnetic_order": "ferromagnetic", "kind_of_order_is_decided_in_this_method": false}, "notes_on_the_results": {"notes": ["Within 1.5 eV of the Fermi level the density of states, per eV and atom and averaged over about 0.1 eV, is highest (2.17) at +1.25 eV. It stays above half of that from +1.12 to +1.43 eV. Unaveraged, it is under 0.002, as in a gap or a very light band, from about −3.43 to −0.08 eV.", "The remaining notes are on the crystal's structure and ground state.", "The ground state's moments on protactinium are the spins alone, without the orbital moments that spin–orbit coupling brings. The real moments on protactinium, and their order, may be quite different, or they may vanish.", "The magnetic order is undecided, since the lowest states are too close to rank with confidence.", "The ground state's Fermi level lies less than 0.1 eV above a gap of about 3.4 eV, with 1 electron between them for every 28 atoms, and about 0.3 eV below a gap of about 0.3 eV, with 3 holes between them for every 28 atoms. A functional without exact exchange, or a high symmetry, can spread out a carrier that the real crystal traps. r²SCAN puts the filled 5f levels of protactinium too high and the empty ones too low, which can close a gap, and then makes its magnetic order unreliable. Such salts are usually insulators, so the real crystal may well have a gap."]}, "run_times": {"this_property": ["Our DFT code, r²SCAN single point with density of states (28 atoms, 108 k-points, 726-point k-mesh for the density of states, spin-polarised): 17 min on 16 vCPUs (Intel Xeon)."]}}